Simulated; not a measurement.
{"material": "I4/m Hf₅Te₄(110) on Cmcm Sr₂Ta₂O₇(010)", "family": "metals on semiconductors and insulators", "design": {"substrate": "Sr2Ta2O7", "film": "Hf5Te4", "fit": 1}, "method": "One abrupt interface between two stoichiometric slabs in vacuum, at 0 K, with the film strained to the substrate. Indices are on the axes of each space group's standard setting. Each crystal was relaxed beforehand in r²SCAN+rVV10 in VASP. The learned potential PET-MAD ranked its faces and endings, and with D3 chose the arrangement, and but for magnetic metals and some other magnets set the film's thinning and inner displacements and each slab's far face, which DFT holds as they are. r²SCAN+rVV10 in our DFT code (PAW, 480 eV, dipole correction) relaxed up to 6 Å on each side of the interface, and the same atoms of each slab alone, for up to three pairs of endings. The values are those of the pair with the highest work of separation less the cost of its two cuts, which is the potential's less what the bare slabs gain in DFT. Band edges are those of the unstrained bulk crystals in HSE06, plus any spin–orbit shift from r²SCAN in VASP, lined up by the atoms' potentials in each slab's middle, and followed to the interface along any field there.", "check_against_measurements": {"summary": "The barriers were compared with published measurements on 249 pairs, whatever face was measured and with a pair's two barriers related by its measured gap, and were 0.45 eV off for electrons and 0.53 for holes (root mean square), with the largest misses on wide gaps. Their differences between two substrates under one metal beat predicting none, though for electrons only narrowly without the gaps of over 5 eV, but those between two metals on one substrate didn't: they were 0.44 eV off against 0.38, though 70% of those measured at 0.2 eV or more had the right sign. The works were compared with those of 62 pairs, mostly from liquid drops on ceramics or glass and then raised by 28% (the median by which the solid metals' calculated surface energies exceed their liquids' measured surface tensions), and were 0.76 J/m² too high on average, most of all on nitrides, SiC and diamond, and their differences were worse than predicting none (1.04 against 0.54 J/m²). The dipole is unchecked. Where two metals' barriers were calculated to differ by 0.65 eV or more, the measured difference was typically a third of that, so a ranking of metals is the calculation's, and may not hold in real contacts. The 25 electron barriers that were calculated at 0.6 eV or less, with 1.5 eV or more for holes, were 0.5 eV too low on average. About a fifth of the library was added after this comparison: most of its magnets, ordered alloys and semimetals, every crystal of over 24 atoms, and those with Pr, Nd or a noble gas. Eleven electron barriers with those metals, seven of them Cr's, were then 0.77 eV off, or 0.43 without Cr on BN, which was 2.2 eV too low. Three more were stopped unfinished.", "properties": {"electron barrier": {"bar": "missed, with an error in a change of substrate of 0.63 eV, against a bar of 0.40 and 1.31 for predicting no change", "least_change_taken_as_resolved": "0.65 eV"}, "hole barrier": {"bar": "missed, with an error in a change of substrate of 0.80 eV, against a bar of 0.40 and 1.71 for predicting no change", "least_change_taken_as_resolved": "0.8 eV"}}, "failed": {"a barrier's change between two metals on one substrate": "an error of 0.44 eV, against a bar of 0.40 and 0.38 for predicting no change", "work of separation": "an error in a change of 1.04 J/m², against a bar of 0.45 and 0.54 for predicting no change"}}, "known_limit": "Against measurements of liquid metals on crystals with a gap, this method's works of separation did worse than predicting no change. They are those of ideal, clean faces, and can be many times the measured ones, above all on diamond, SiC and nitrides. Our DFT code often warns that a k-mesh, which is shifted off Γ, lacks the crystal's symmetry. For 107 bulk crystals with that warning, the HSE06 gaps were within 0.1 eV of VASP's. Its effect on the slabs is untested.", "warnings": ["Nothing tests how far the two crystals would react in time, or whether this interface could be grown. Other faces, endings or oxygen contents can give very different values."], "caution": "Some of these results are doubtful; see the notes after them.", "substrate": {"formula": "Sr2Ta2O7", "space_group": "Cmcm", "lattice_lengths_A": [3.955, 27.185, 5.689], "face": "(010)", "cells_in_the_ending": 1, "outer_planes_before_relaxing": "SrO₂, TaO at 1.6 Å", "on_the_relaxed_bare_face": "each element's outermost atom lies at a depth of 0.0 Å for O, 0.4 Å for Sr and 1.2 Å for Ta", "hse06_gap_eV": 4.36, "r2scan_rvv10_gap_without_spin_orbit_coupling_eV": 3.43, "spin_orbit_coupling_included": true, "bare_ionisation_energy_eV": 7.53, "bare_electron_affinity_eV": 3.17}, "film": {"formula": "Hf5Te4", "space_group": "I4/m", "lattice_lengths_A": [10.664, 10.664, 3.773], "face": "(110)", "cells_in_the_ending": 1, "outer_planes_before_relaxing": "HfTe, Te at 0.8 Å, Hf at 2.1 Å, Hf at 2.5 Å", "on_the_relaxed_bare_face": "each element's outermost atom lies at a depth of 0.0 Å for Te and 0.5 Å for Hf", "note": "The lattice lengths are the unstrained crystal's, and the bare levels the strained film's.", "bare_work_function_eV": 3.59}, "fit": "3 cells of Hf₅Te₄(110) on 4 of Sr₂Ta₂O₇(010), with [1-1-3] along [20-1], in 90.0 Å² and 230 atoms; the film is strained by +4.9% and +0.5% in the plane and −1.5% along its normal", "values": {"electron_barrier_eV": -0.01, "hole_barrier_eV": 4.36, "work_of_separation_J_per_m2": 0.75, "shortest_distance_across_A": 2.14, "interface_dipole_eV": 0.42}, "standard_errors": {"electron_barrier_eV": 0.2, "hole_barrier_eV": 0.2, "interface_dipole_eV": 0.2}, "definitions": {"electron_barrier_eV": "The substrate's conduction edge less the Fermi level.", "hole_barrier_eV": "The Fermi level less the substrate's valence edge.", "work_of_separation_J_per_m2": "The energy to part the interface into two relaxed slabs, with the film still strained.", "shortest_distance_across_A": "The shortest distance between an atom of the substrate and one of the film.", "interface_dipole_eV": "How far joining raises the film's levels against the substrate's, from where a common vacuum level puts them.", "standard_errors": "Rough allowances for tied endings, a field in a slab, charge in r²SCAN's bands or a semimetal's gap on the k-mesh. They aren't statistical, and leave out the method's own error."}, "search": ["the learned potential PET-MAD, with D3's dispersion, relaxed 32 placings, and has a work of separation of 0.93 J/m² for this one", "Sr₂Ta₂O₇ ends, before relaxing and in one cell of its face, in SrO₂, TaO at 1.6 Å", "Hf₅Te₄ ends, before relaxing and in one cell of its face, in HfTe, Te at 0.8 Å, Hf at 2.1 Å, Hf at 2.5 Å"], "other_endings": [], "bonding": "shortest distance across 2.14 Å (Hf–O, the film's atom first); contacts within 1.17 times their covalent radii and 0.7 Å of both atoms' shortest: Hf–O 4.4 per nm² at 2.14–2.22 Å, Te–Sr 4.4 per nm² at 3.21–3.59 Å", "structure": {"cell_A": [[7.91, 5.689, 0.0], [-7.91, 5.689, 0.0], [0.0, 0.0, 53.76]], "symbols": "Sr O O Ta O O O Ta Sr O O O O Sr Ta O O O Ta O O Sr Sr O O Ta O O O Ta Sr O O O O Sr Ta O O O Ta O O Sr Sr O O Ta O O O Ta Sr O O O O Sr Ta O O O Ta O O Sr Sr O O Ta O O O Ta Sr O O O O Sr Ta O O O Ta O O Sr Sr O O Ta O O O Ta Sr O O O O Sr Ta O O O Ta O O Sr Sr O O Ta O O O Ta Sr O O O O Sr Ta O O O Ta O O Sr Sr O O Ta O O O Ta Sr O O O O Sr Ta O O O Ta O O Sr Sr O O Ta O O O Ta Sr O O O O Sr Ta O O O Ta O O Sr Te Hf Te Hf Hf Hf Te Hf Te Te Hf Te Hf Hf Hf Te Hf Te Te Hf Te Hf Hf Hf Te Hf Te Te Hf Te Hf Hf Hf Te Hf Te Te Hf Te Hf Hf Hf Te Hf Te Te Hf Te Hf Hf Hf Te Hf Te", "substrate_atoms": 176, "positions_from_the_learned_potential_A": [[3.96, 4.26, 7.8], [-1.98, 8.55, 7.29], [-1.98, 5.66, 7.3], [-1.98, 7.11, 8.41], [-3.95, 7.11, 8.77], [-1.98, 8.51, 10.13], [-1.98, 5.72, 10.14], [-1.97, 9.96, 11.36], [-3.95, 7.11, 11.38], [3.95, 4.27, 11.57], [-1.98, 8.53, 12.85], [-1.98, 5.69, 12.85], [-0.0, 7.11, 14.14], [-0.0, 9.96, 14.31], [-1.98, 7.11, 14.35], [-1.98, 8.58, 15.56], [5.93, 5.64, 15.56], [-0.0, 9.96, 16.92], [-1.98, 9.96, 17.2], [-1.98, 8.6, 18.48], [5.93, 5.63, 18.48], [-0.0, 7.11, 18.64], [-1.98, 9.96, 20.66], [-3.95, 8.47, 20.82], [-3.95, 5.75, 20.82], [-3.95, 7.11, 22.1], [-1.98, 7.11, 22.38], [-0.0, 8.49, 23.74], [-0.0, 5.74, 23.74], [3.95, 4.27, 24.95], [-1.98, 7.11, 24.99], [-1.98, 9.96, 25.16], [-3.95, 8.53, 26.45], [-3.95, 5.69, 26.45], [-1.98, 7.1, 27.84], [5.93, 4.27, 27.86], [-3.97, 7.11, 27.86], [3.91, 2.87, 29.15], [3.92, 5.66, 29.13], [-1.95, 9.89, 30.44], [3.97, 4.28, 30.8], [-0.1, 8.39, 32.02], [-0.01, 11.24, 32.12], [-2.13, 7.11, 30.96], [0.0, 4.26, 7.8], [1.98, 2.86, 7.29], [-5.93, 5.66, 7.3], [-5.93, 7.11, 8.41], [0.0, 1.42, 8.77], [1.97, 2.82, 10.13], [-5.93, 5.72, 10.14], [1.98, 4.27, 11.36], [0.01, 1.42, 11.38], [0.0, 4.27, 11.57], [1.98, 2.84, 12.85], [-5.93, 5.69, 12.85], [-3.95, 7.11, 14.14], [3.95, 4.27, 14.31], [1.98, 1.42, 14.35], [1.98, 2.89, 15.56], [1.98, 5.64, 15.56], [3.95, 4.27, 16.92], [1.98, 4.27, 17.2], [1.98, 2.91, 18.48], [1.98, 5.63, 18.48], [-3.95, 7.11, 18.64], [1.98, 4.27, 20.66], [0.0, 2.78, 20.82], [0.0, 0.06, 20.82], [0.0, 1.42, 22.1], [1.98, 1.42, 22.38], [-3.95, 8.49, 23.74], [-3.95, 5.74, 23.74], [0.0, 4.27, 24.95], [1.98, 1.42, 24.99], [1.98, 4.27, 25.16], [0.0, 2.84, 26.45], [0.0, 0.0, 26.45], [1.97, 1.43, 27.78], [1.99, 4.27, 27.88], [0.0, 1.42, 27.91], [0.04, 2.84, 29.29], [0.03, 5.69, 29.2], [1.96, 4.37, 30.57], [-0.01, 4.38, 30.8], [-3.98, 8.49, 31.86], [4.12, 5.75, 31.86], [1.97, 1.43, 31.05], [0.0, 9.95, 7.8], [1.98, 8.55, 7.29], [1.98, 5.66, 7.3], [1.98, 7.11, 8.41], [0.0, 7.11, 8.77], [1.97, 8.51, 10.13], [1.98, 5.72, 10.14], [-5.93, 4.27, 11.36], [0.01, 7.11, 11.38], [0.0, 9.96, 11.57], [1.98, 8.53, 12.85], [1.98, 5.69, 12.85], [3.95, 7.11, 14.14], [-3.95, 4.27, 14.31], [1.98, 7.11, 14.35], [1.98, 8.58, 15.56], [-5.93, 5.64, 15.56], [-3.95, 4.27, 16.92], [1.98, 9.96, 17.2], [1.98, 8.6, 18.48], [-5.93, 5.63, 18.48], [3.95, 7.11, 18.64], [1.98, 9.96, 20.66], [0.0, 8.47, 20.82], [0.0, 5.75, 20.82], [-0.0, 7.11, 22.1], [1.98, 7.11, 22.38], [3.95, 8.49, 23.74], [3.95, 5.74, 23.74], [0.0, 9.96, 24.95], [1.98, 7.11, 24.99], [-5.93, 4.27, 25.16], [0.0, 8.53, 26.45], [0.0, 5.69, 26.45], [1.98, 7.12, 27.79], [-5.92, 4.26, 27.88], [0.01, 7.11, 27.86], [0.01, 8.54, 29.2], [-7.85, 5.7, 29.29], [1.96, 9.81, 30.56], [-0.0, 9.83, 30.8], [-3.77, 2.78, 31.85], [-4.0, 5.73, 31.86], [2.17, 7.11, 31.07], [-3.95, 4.26, 7.8], [-1.98, 2.86, 7.29], [5.93, 5.66, 7.3], [5.93, 7.11, 8.41], [3.96, 7.11, 8.77], [-1.98, 2.82, 10.13], [5.93, 5.72, 10.14], [-1.97, 4.27, 11.36], [3.96, 7.11, 11.38], [-3.95, 4.27, 11.57], [-1.98, 2.84, 12.85], [5.93, 5.69, 12.85], [-0.0, 1.42, 14.14], [0.0, 4.27, 14.31], [-1.98, 1.42, 14.35], [-1.98, 2.89, 15.56], [-1.98, 5.64, 15.56], [0.0, 4.27, 16.92], [-1.98, 4.27, 17.2], [-1.98, 2.91, 18.48], [-1.98, 5.63, 18.48], [-0.0, 1.42, 18.64], [-1.98, 4.27, 20.66], [3.95, 8.47, 20.82], [3.95, 5.75, 20.82], [3.95, 7.11, 22.1], [-1.98, 1.42, 22.38], [-0.0, 2.8, 23.74], [-0.0, 0.05, 23.74], [-3.95, 4.27, 24.95], [-1.98, 1.42, 24.99], [-1.98, 4.27, 25.16], [3.95, 8.53, 26.45], [3.95, 5.69, 26.45], [-1.96, 1.41, 27.82], [-1.99, 4.27, 27.86], [3.96, 7.11, 27.87], [-3.97, 2.88, 29.13], [-4.02, 5.67, 29.15], [-1.95, 4.37, 30.44], [-3.94, 4.25, 30.8], [-0.03, 2.98, 32.12], [-0.09, 5.83, 32.02], [-1.88, 1.41, 31.29], [-1.18, 3.31, 46.47], [1.0, 9.0, 46.01], [3.19, 7.1, 45.75], [5.81, 7.1, 44.45], [0.49, 10.9, 43.89], [3.07, 9.0, 43.52], [-2.16, 3.3, 42.25], [0.03, 1.42, 41.6], [2.28, 7.11, 41.46], [-1.33, 1.43, 39.03], [0.92, 7.11, 38.89], [3.1, 8.99, 38.29], [-2.1, 3.35, 36.98], [0.43, 8.97, 36.54], [3.04, 7.11, 36.11], [5.68, 7.11, 34.8], [0.01, 3.21, 34.25], [2.19, 9.02, 34.13], [6.73, 5.21, 46.47], [1.0, 5.21, 46.01], [3.19, 3.31, 45.75], [-2.1, 9.0, 44.45], [0.49, 7.11, 43.89], [3.07, 5.21, 43.52], [5.75, 5.2, 42.25], [0.03, 9.01, 41.6], [2.28, 3.32, 41.46], [-1.33, 9.01, 39.03], [0.92, 3.32, 38.89], [3.1, 5.23, 38.3], [5.81, 5.18, 36.98], [0.43, 5.25, 36.55], [3.12, 3.36, 36.15], [-2.14, 9.01, 34.71], [0.01, 11.0, 34.25], [2.19, 5.19, 34.14], [-1.18, 7.1, 46.47], [1.0, 1.41, 46.01], [-4.72, 5.21, 45.75], [-2.1, 5.21, 44.45], [0.49, 3.31, 43.89], [-4.84, 7.11, 43.52], [-2.16, 7.1, 42.25], [0.03, 5.21, 41.6], [-5.63, 5.21, 41.46], [-1.33, 5.22, 39.03], [-6.99, 5.21, 38.89], [-4.8, 7.11, 38.28], [-2.11, 7.11, 36.95], [0.45, 1.42, 36.6], [-4.8, 5.17, 36.15], [-2.14, 5.21, 34.71], [-0.02, 7.11, 33.85], [-5.6, 7.11, 34.25]], "relaxed_positions_A": [[3.96, 4.26, 7.8], [-1.98, 8.55, 7.29], [-1.98, 5.66, 7.3], [-1.98, 7.11, 8.41], [-3.95, 7.11, 8.77], [-1.98, 8.51, 10.13], [-1.98, 5.72, 10.14], [-1.97, 9.96, 11.36], [-3.95, 7.11, 11.38], [3.95, 4.27, 11.57], [-1.98, 8.53, 12.85], [-1.98, 5.69, 12.85], [0.0, 7.11, 14.14], [0.0, 9.96, 14.31], [-1.98, 7.11, 14.35], [-1.98, 8.58, 15.56], [5.93, 5.64, 15.56], [0.0, 9.96, 16.92], [-1.98, 9.96, 17.2], [-1.98, 8.6, 18.48], [5.93, 5.63, 18.48], [0.0, 7.11, 18.64], [-1.98, 9.96, 20.66], [-3.95, 8.47, 20.82], [-3.95, 5.75, 20.82], [-3.95, 7.11, 22.1], [-1.98, 7.11, 22.38], [0.0, 8.49, 23.74], [0.0, 5.74, 23.74], [3.95, 4.27, 24.95], [-1.98, 7.11, 24.99], [-1.98, 9.96, 25.16], [-3.95, 8.53, 26.45], [-3.95, 5.69, 26.45], [-1.98, 7.1, 27.86], [5.92, 4.27, 27.88], [-3.97, 7.11, 27.88], [3.91, 2.88, 29.15], [3.93, 5.64, 29.14], [-1.95, 9.88, 30.47], [3.97, 4.27, 30.81], [-0.11, 8.38, 32.03], [-0.03, 11.22, 32.17], [-2.15, 7.11, 30.98], [0.0, 4.26, 7.8], [1.98, 2.86, 7.29], [-5.93, 5.66, 7.3], [-5.93, 7.11, 8.41], [0.0, 1.42, 8.77], [1.97, 2.82, 10.13], [-5.93, 5.72, 10.14], [1.98, 4.27, 11.36], [0.01, 1.42, 11.38], [0.0, 4.27, 11.57], [1.98, 2.84, 12.85], [-5.93, 5.69, 12.85], [-3.95, 7.11, 14.14], [3.95, 4.27, 14.31], [1.98, 1.42, 14.35], [1.98, 2.89, 15.56], [1.98, 5.64, 15.56], [3.95, 4.27, 16.92], [1.98, 4.27, 17.2], [1.98, 2.91, 18.48], [1.98, 5.63, 18.48], [-3.95, 7.11, 18.64], [1.98, 4.27, 20.66], [0.0, 2.78, 20.82], [0.0, 0.06, 20.82], [0.0, 1.42, 22.1], [1.98, 1.42, 22.38], [-3.95, 8.49, 23.74], [-3.95, 5.74, 23.74], [0.0, 4.27, 24.95], [1.98, 1.42, 24.99], [1.98, 4.27, 25.16], [0.0, 2.84, 26.45], [0.0, 0.0, 26.45], [1.97, 1.43, 27.79], [1.99, 4.27, 27.9], [0.0, 1.42, 27.92], [0.03, 2.85, 29.3], [0.03, 5.67, 29.2], [1.96, 4.37, 30.59], [-0.01, 4.38, 30.81], [-3.98, 8.48, 31.86], [4.12, 5.74, 31.87], [1.98, 1.43, 31.1], [0.0, 9.95, 7.8], [1.98, 8.55, 7.29], [1.98, 5.66, 7.3], [1.98, 7.11, 8.41], [0.0, 7.11, 8.77], [1.97, 8.51, 10.13], [1.98, 5.72, 10.14], [-5.93, 4.27, 11.36], [0.01, 7.11, 11.38], [0.0, 9.96, 11.57], [1.98, 8.53, 12.85], [1.98, 5.69, 12.85], [3.95, 7.11, 14.14], [-3.95, 4.27, 14.31], [1.98, 7.11, 14.35], [1.98, 8.58, 15.56], [-5.93, 5.64, 15.56], [-3.95, 4.27, 16.92], [1.98, 9.96, 17.2], [1.98, 8.6, 18.48], [-5.93, 5.63, 18.48], [3.95, 7.11, 18.64], [1.98, 9.96, 20.66], [0.0, 8.47, 20.82], [0.0, 5.75, 20.82], [0.0, 7.11, 22.1], [1.98, 7.11, 22.38], [3.95, 8.49, 23.74], [3.95, 5.74, 23.74], [0.0, 9.96, 24.95], [1.98, 7.11, 24.99], [-5.93, 4.27, 25.16], [0.0, 8.53, 26.45], [0.0, 5.69, 26.45], [1.98, 7.12, 27.8], [-5.92, 4.26, 27.9], [0.01, 7.11, 27.87], [0.02, 8.55, 29.2], [-7.86, 5.69, 29.3], [1.96, 9.82, 30.58], [-0.01, 9.84, 30.81], [-3.77, 2.79, 31.87], [-4.0, 5.74, 31.86], [2.19, 7.11, 31.12], [-3.95, 4.26, 7.8], [-1.98, 2.86, 7.29], [5.93, 5.66, 7.3], [5.93, 7.11, 8.41], [3.96, 7.11, 8.77], [-1.98, 2.82, 10.13], [5.93, 5.72, 10.14], [-1.97, 4.27, 11.36], [3.96, 7.11, 11.38], [-3.95, 4.27, 11.57], [-1.98, 2.84, 12.85], [5.93, 5.69, 12.85], [0.0, 1.42, 14.14], [0.0, 4.27, 14.31], [-1.98, 1.42, 14.35], [-1.98, 2.89, 15.56], [-1.98, 5.64, 15.56], [0.0, 4.27, 16.92], [-1.98, 4.27, 17.2], [-1.98, 2.91, 18.48], [-1.98, 5.63, 18.48], [0.0, 1.42, 18.64], [-1.98, 4.27, 20.66], [3.95, 8.47, 20.82], [3.95, 5.75, 20.82], [3.95, 7.11, 22.1], [-1.98, 1.42, 22.38], [0.0, 2.8, 23.74], [0.0, 0.05, 23.74], [-3.95, 4.27, 24.95], [-1.98, 1.42, 24.99], [-1.98, 4.27, 25.16], [3.95, 8.53, 26.45], [3.95, 5.69, 26.45], [-1.97, 1.42, 27.83], [-1.99, 4.26, 27.88], [3.96, 7.11, 27.89], [-3.97, 2.89, 29.14], [-4.02, 5.66, 29.16], [-1.95, 4.37, 30.46], [-3.94, 4.26, 30.8], [-0.04, 3.0, 32.17], [-0.1, 5.84, 32.03], [-1.89, 1.41, 31.29], [-1.19, 3.31, 46.51], [0.99, 9.0, 46.05], [3.18, 7.1, 45.79], [5.8, 7.1, 44.49], [0.48, 10.9, 43.93], [3.06, 9.0, 43.56], [-2.17, 3.3, 42.29], [0.02, 1.42, 41.64], [2.27, 7.11, 41.5], [-1.34, 1.42, 39.07], [0.91, 7.11, 38.93], [3.1, 8.99, 38.34], [-2.13, 3.33, 37.0], [0.44, 8.91, 36.57], [3.12, 7.11, 36.16], [5.74, 7.11, 34.81], [0.03, 3.26, 34.29], [2.21, 8.99, 34.17], [6.72, 5.2, 46.51], [0.99, 5.21, 46.05], [3.18, 3.31, 45.79], [-2.11, 9.0, 44.49], [0.48, 7.11, 43.93], [3.06, 5.21, 43.56], [5.74, 5.2, 42.29], [0.02, 9.0, 41.64], [2.27, 3.31, 41.5], [-1.34, 9.01, 39.07], [0.91, 3.31, 38.93], [3.1, 5.23, 38.34], [5.78, 5.2, 37.01], [0.44, 5.3, 36.57], [3.15, 3.37, 36.18], [-2.12, 9.0, 34.75], [0.04, 10.96, 34.3], [2.21, 5.23, 34.17], [-1.19, 7.1, 46.51], [0.99, 1.41, 46.05], [-4.73, 5.21, 45.79], [-2.11, 5.2, 44.49], [0.48, 3.31, 43.93], [-4.85, 7.1, 43.56], [-2.17, 7.09, 42.29], [0.02, 5.21, 41.64], [-5.64, 5.21, 41.5], [-1.34, 5.22, 39.07], [-7.0, 5.21, 38.93], [-4.82, 7.11, 38.31], [-2.13, 7.11, 36.98], [0.45, 1.42, 36.63], [-4.76, 5.16, 36.18], [-2.12, 5.22, 34.75], [-0.03, 7.11, 33.85], [-5.6, 7.11, 34.29]], "largest_force_eV_per_A": 0.043}, "notes_on_the_results": {"warnings": ["The Fermi level has reached r²SCAN's own conduction band, whose carriers hold it back, so the barriers are less sure. The edges are read just behind the relaxed atoms.", "A negative barrier's size isn't reliable, since the edges were corrected after the charge had settled, and the k-mesh misses the band's extremum. It means that there is little or no barrier, and that the other is about the gap.", "The joined cell has rearranged, moving an atom of Sr in Sr₂Ta₂O₇ by 1.3 Å, and another search could end elsewhere."]}, "run_times": ["structure search with the learned potential PET-MAD and D3 (230 atoms): 508 s on 16 vCPUs (AMD EPYC).", "r²SCAN+rVV10 potentials and edges of a bulk crystal in our DFT code (22 atoms): 7 s on 16 vCPUs (AMD EPYC).", "HSE06 band edges of a bulk crystal in our DFT code (22 atoms): 16 s on 60 vCPUs (Intel Xeon).", "r²SCAN+rVV10 relaxation of a slab in our DFT code, 3 runs (54 to 230 atoms): 72 to 1,083 s each on 16 vCPUs (AMD EPYC).", "r²SCAN+rVV10 single point of a slab in our DFT code (230 atoms): 621 s on 60 vCPUs (Intel Xeon).", "r²SCAN+rVV10 single point of a slab in our DFT code, 2 runs (54 to 176 atoms): 150 to 395 s each on 16 vCPUs (AMD EPYC)."]}